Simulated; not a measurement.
{"formula": "CeNiPdP2", "space_group": "P4/nmm", "property": "magnetic ground state among collinear orders", "method": {"name": "r²SCAN", "program": "dft", "known_error": "On compounds of Ce, Yb and the actinides in our tests, it told rightly whether a magnet has a net moment or is an antiferromagnet in 29 of 41, and gave moments to 30 of 43 that have no magnetic order. Its competing phases and elements may have used any of our builds. Put on one zero, their energies agreed within 0.13 meV per atom in nine of ten, but about one magnetic run in fifty ended in another state."}, "notes": ["The moments are spins alone, and a site's is that within a sphere whose radius is about 0.4 of its atom's shortest bond.", "r²SCAN leaves the 4f electron of trivalent Ce at the Fermi level, which can make an insulator a metal. A partly filled 4f shell has several states in r²SCAN, and a calculation can end in one that is up to 0.1 eV per atom above the lowest.", "r²SCAN can give a metal moments that are too large, or that the real one lacks, and can choose the wrong order.", "The moment on Ce is the spin alone, without the orbital moment, which opposes the spin and is usually larger."], "caution": "Some of these results are doubtful; see the notes after them.", "values": {"magnetic_order": "antiferromagnetic", "kind_of_order_is_decided_in_this_method": true, "net_moment_μB_per_formula_unit": 0.0, "site_moments_μB": {"Ce": [0.82, -0.82], "Ni": [0.03, -0.03]}, "list_of_orders_from_another_structure_or_filling": [{"order": "the ground state's order (spins opposed in half of the Ce–Ce pairs at 4.16 Å, half at 5.28 Å and half at 5.67 Å)", "energy_meV_per_magnetic_atom": -53}, {"order": "spins opposed in all of the Ce–Ce pairs at 4.16 Å, half at 5.28 Å and half at 5.67 Å", "energy_meV_per_magnetic_atom": -21}, {"order": "spins opposed in none of the Ce–Ce pairs at 4.16 Å, none at 5.28 Å and all at 5.67 Å", "energy_meV_per_magnetic_atom": -1.5}, {"order": "parallel spins", "energy_meV_per_magnetic_atom": 0}]}, "structure": {"origin_choice": 2, "cell": {"a": 4.171, "c": 9.248}, "sites": [["Ce", "2c", 0.25, 0.25, 0.2616], ["Ni", "2c", 0.25, 0.25, 0.6043], ["Pd", "2a", 0.75, 0.25, 0], ["P", "2b", 0.75, 0.25, 0.5], ["P", "2c", 0.25, 0.25, 0.8503]], "relaxed_in": "r²SCAN", "starting_structure": "a guess, made by putting other elements into another crystal's structure, and relaxing or resizing it with learned potentials"}, "ground_state": {"method": "r²SCAN", "program": "dft", "energy_above_hull_meV_per_atom": 0}, "notes_on_the_results": {"notes": ["By their coarse meshes of k-points, the list's energies can be several meV off.", "Spins are opposed in half of the Ce–Ce pairs at 4.17 Å and in half at 5.30 Å. The spins form (100) layers 2.1 Å apart, two up and two down.", "This is the lowest state found from seven collinear starts. The list's distances and energies, per Ce, are from rougher runs with fewer k-points, on the structure to which parallel spins first relaxed. With the two compared states relaxed and with the full k-points, this state lies 8.9 meV per Ce below parallel spins. The list leaves out further states, from +4.8 up.", "Parallel spins gain 49 meV per Ce by a distortion that changes the crystal's symmetry, to which an opposed order led, and the comparison allows for that. Much of that gain may come from another filling of the f orbitals, and not from the atoms' moves.", "In its magnetic order, a distortion strains the crystal by up to 0.6% and shifts atoms by up to 0.02 Å, which is averaged out in the structure that is given.", "The list is from before parallel spins gained 49 meV per Ce, so its differences hold much of that gain, and aren't couplings of the spins."]}}